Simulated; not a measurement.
{"material": "Cm ScAl₃N₄(010) [wurtzite (11-20)] on Pbcm CaNb₂O₄(010)", "family": "junctions of semiconductors and insulators", "design": {"substrate": "CaNb2O4", "film": "ScAl3N4", "fit": 1}, "method": "One abrupt interface between two stoichiometric slabs in vacuum, at 0 K, with the film strained to the substrate. Indices are on the axes of each space group's standard setting. Each crystal was relaxed beforehand in r²SCAN+rVV10 in VASP. The learned potential PET-MAD ranked its faces and endings, and with D3 chose the arrangement, and but for magnetic metals and some other magnets set the film's thinning and inner displacements and each slab's far face, which DFT holds as they are. r²SCAN+rVV10 in our DFT code (PAW, 480 eV, dipole correction) relaxed up to 6 Å on each side of the interface, and the same atoms of each slab alone, for up to three pairs of endings. The values are those of the pair with the highest work of separation less the cost of its two cuts, which is the potential's less what the bare slabs gain in DFT. Band edges are those of the unstrained bulk crystals in HSE06, plus any spin–orbit shift from r²SCAN in VASP, lined up by the atoms' potentials in each slab's middle, and followed to the interface along any field there.", "check_against_measurements": {"summary": "The valence offsets were compared with published measurements on 103 pairs, whatever face was measured, and the conduction offsets on 40, many of them derived from measured gaps. They were 0.91 and 0.93 eV off (root mean square). Half of the valence offsets were within 0.38 eV, but 19 missed by over 1 eV, and the worst by 3.9 eV. Sorted afterwards, those with a face that is said to be made neutral by a partly filled plane, or with a warning of a field, did no better than predicting no change, and those with a gap of over 6 eV were about 1.2 eV off. The work and the dipole are unchecked. About a fifth of the library was added after this comparison: most of its magnets, ordered alloys and semimetals, every crystal of over 24 atoms, and those with Pr, Nd or a noble gas.", "properties": {"valence offset": {"bar": "missed, with a mean error in a change of 0.92 eV, against a bar of 0.35 and 1.76 for predicting no change", "least_change_taken_as_resolved": "0.95 eV"}, "conduction offset": {"bar": "missed, with a mean error in a change of 0.70 eV, against a bar of 0.35 and 1.42 for predicting no change", "least_change_taken_as_resolved": "0.95 eV"}}}, "known_limit": "Our DFT code often warns that a k-mesh, which is shifted off Γ, lacks the crystal's symmetry. For 107 bulk crystals with that warning, the HSE06 gaps were within 0.1 eV of VASP's. Its effect on the slabs is untested.", "warnings": ["Only those faces of CaNb₂O₄ that have small cells were tried, so it may have one of lower energy.", "ScAl₃N₄ is a small ordered cell, which stands for a crystal whose mixed atoms are usually disordered. Its gap and band edges may differ from a random one's by a few tenths of an eV.", "Nothing tests how far the two crystals would react in time, or whether this interface could be grown. Other faces, endings or oxygen contents can give very different values."], "caution": "Some of these results are doubtful; see the notes after them.", "substrate": {"formula": "CaNb2O4", "space_group": "Pbcm", "lattice_lengths_A": [5.048, 11.88, 5.831], "face": "(010)", "cells_in_the_ending": 1, "outer_planes_before_relaxing": "Ca, O₄ at 1.6 Å, Nb₄ at 2.9 Å (the cut goes through a plane of Ca₂, and leaves it partly filled, with Ca)", "on_the_relaxed_bare_face": "each element's outermost atom lies at a depth of 0.0 Å for Ca, 1.4 Å for O and 2.7 Å for Nb", "hse06_gap_eV": 2.09, "r2scan_rvv10_gap_without_spin_orbit_coupling_eV": 1.5, "spin_orbit_coupling_included": true, "bare_ionisation_energy_eV": 2.42, "bare_electron_affinity_eV": 0.32}, "film": {"formula": "ScAl3N4", "space_group": "Cm", "lattice_lengths_A": [11.554, 3.202, 5.592], "face": "(010)", "cells_in_the_ending": 1, "outer_planes_before_relaxing": "ScAl₃N₄, ScAl₃N₄ at 1.6 Å", "on_the_relaxed_bare_face": "each element's outermost atom lies at a depth of 0.0 Å for Sc, 0.1 Å for N and 0.5 Å for Al", "note": "The lattice lengths are the unstrained crystal's, and the bare levels the strained film's.", "hse06_gap_eV": 5.04, "r2scan_rvv10_gap_without_spin_orbit_coupling_eV": 4.23, "spin_orbit_coupling_included": false, "bare_ionisation_energy_eV": 6.09, "bare_electron_affinity_eV": 1.05}, "fit": "1 cell of ScAl₃N₄(010) on 2 of CaNb₂O₄(010), with [001] along [001], in 58.9 Å² and 208 atoms; the film is strained by +4.3% and −0.1% in the plane and −1.2% along its normal", "values": {"valence_offset_eV": -3.89, "conduction_offset_eV": -0.94, "work_of_separation_J_per_m2": 1.2, "shortest_distance_across_A": 2.08, "interface_dipole_eV": -0.21, "alignment": "staggered (type II), with the lower conduction edge in ScAl₃N₄ and the higher valence edge in CaNb₂O₄"}, "standard_errors": {"work_of_separation_J_per_m2": 0.02, "valence_offset_eV": 0.07, "conduction_offset_eV": 0.07, "interface_dipole_eV": 0.11, "shortest_distance_across_A": 0.01}, "definitions": {"valence_offset_eV": "The film's valence edge less the substrate's.", "conduction_offset_eV": "The film's conduction edge less the substrate's.", "work_of_separation_J_per_m2": "The energy to part the interface into two relaxed slabs, with the film still strained.", "shortest_distance_across_A": "The shortest distance between an atom of the substrate and one of the film.", "interface_dipole_eV": "How far joining raises the film's levels against the substrate's, from where a common vacuum level puts them.", "standard_errors": "Rough allowances for tied endings, a field in a slab, charge in r²SCAN's bands or a semimetal's gap on the k-mesh. They aren't statistical, and leave out the method's own error."}, "search": ["the learned potential PET-MAD, with D3's dispersion, relaxed 32 placings of 2 pairs of endings, and has a work of separation of 1.57 J/m² for this one", "CaNb₂O₄ ends, before relaxing and in one cell of its face, in Ca, O₄ at 1.6 Å, Nb₄ at 2.9 Å (the cut goes through a plane of Ca₂, and leaves it partly filled, with Ca)", "ScAl₃N₄ ends, before relaxing and in one cell of its face, in ScAl₃N₄, ScAl₃N₄ at 1.6 Å", "ScAl₃N₄'s indices are on its ordered cell's axes, and its (010) is the (11-20) face of its parent wurtzite"], "other_endings": ["in the same DFT with CaNb₂O₄ ending in Ca, O₄ at 1.7 Å, Nb₄ at 3.0 Å (the cut goes through a plane of Ca₂, and leaves it partly filled, with Ca), which ranks 0.00 J/m² behind: valence offset −4.02 eV, conduction offset −1.07 eV, dipole −0.44 eV and work of separation 1.24 J/m², with a bare ionisation energy of 2.51 eV for CaNb₂O₄ and Sc–O nearest across (its joined cell's furthest atom, of Sc, moved 1.34 Å; less sure, for states deep in a bare slab's gap and a rearranged joined cell)", "another pair of endings ties with the first, in this ranking or in the potential's alone, so its values could have come first"], "bonding": "shortest distance across 2.08 Å (Sc–O, the film's atom first); contacts within 1.17 times their covalent radii and 0.7 Å of both atoms' shortest: Sc–O 3.4 per nm² at 2.08–2.18 Å, N–Ca 6.8 per nm² at 2.48–2.79 Å, Al–Ca 6.8 per nm² at 2.95–3.06 Å", "structure": {"cell_A": [[0.0, 5.831, 0.0], [-10.097, 0.0, 0.0], [0.0, 0.0, 56.0]], "symbols": "Ca O O O O Nb Nb Nb Nb O O O O Ca Ca O O O O Nb Nb Nb Nb O O O O Ca Ca O O O O Nb Nb Nb Nb O O O O Ca Ca O O O O Nb Nb Nb Nb O O O O Ca Ca O O O O Nb Nb Nb Nb O O O O Ca Ca O O O O Nb Nb Nb Nb O O O O Ca Ca O O O O Nb Nb Nb Nb O O O O Ca Ca O O O O Nb Nb Nb Nb O O O O Ca Sc Al Al Al N N N N Sc Al Al Al N N N N Sc Al Al Al N N N N Sc Al Al Al N N N N Sc Al Al Al N N N N Sc Al Al Al N N N N Sc Al Al Al N N N N Sc Al Al Al N N N N Sc Al Al Al N N N N Sc Al Al Al N N N N Sc Al Al Al N N N N Sc Al Al Al N N N N", "substrate_atoms": 112, "positions_from_the_learned_potential_A": [[-4.16, 4.37, 7.02], [-5.0, 2.9, 8.38], [-5.0, 0.01, 8.38], [-2.47, 4.37, 8.36], [-2.5, 1.45, 8.45], [-0.81, 4.37, 9.66], [-3.31, 0.01, 9.7], [-3.31, 2.9, 9.69], [-0.82, 1.46, 9.66], [-2.48, 4.37, 10.97], [-2.46, 1.46, 10.99], [-5.02, 2.92, 11.01], [-5.03, 5.82, 11.01], [-4.08, 1.46, 12.59], [-0.97, 4.37, 12.68], [-0.04, 2.89, 14.27], [-0.04, 0.03, 14.27], [-2.56, 4.37, 14.3], [-2.59, 1.46, 14.34], [-4.24, 4.37, 15.56], [-1.74, 0.0, 15.61], [-1.74, 2.92, 15.61], [-4.24, 1.46, 15.65], [-2.59, 4.37, 16.87], [-2.56, 1.46, 16.92], [-0.04, 2.94, 16.94], [-0.04, 5.8, 16.94], [-0.97, 1.46, 18.53], [-4.08, 4.37, 18.62], [-5.01, 2.89, 20.21], [-5.01, 0.03, 20.21], [-2.49, 4.37, 20.24], [-2.46, 1.46, 20.28], [-0.8, 4.37, 21.5], [-3.31, 0.0, 21.55], [-3.31, 2.92, 21.55], [-0.8, 1.46, 21.59], [-2.46, 4.37, 22.81], [-2.49, 1.46, 22.86], [-5.01, 2.94, 22.88], [-5.01, 5.8, 22.88], [-4.08, 1.46, 24.47], [-0.97, 4.37, 24.56], [-0.02, 2.92, 26.15], [-0.02, 0.03, 26.12], [-2.57, 4.38, 26.16], [-2.56, 1.5, 26.18], [-4.23, 4.4, 27.47], [-1.74, 0.02, 27.43], [-1.72, 2.95, 27.49], [-4.23, 1.48, 27.47], [-2.55, 4.41, 28.69], [-2.56, 1.47, 28.75], [-10.08, 2.93, 28.87], [-0.07, 0.02, 28.69], [-0.92, 1.35, 30.34], [-9.21, 4.37, 7.02], [-10.05, 2.9, 8.38], [-10.05, 0.01, 8.38], [-7.52, 4.37, 8.36], [-7.55, 1.45, 8.45], [-5.86, 4.37, 9.66], [-8.36, 0.01, 9.7], [-8.36, 2.9, 9.69], [-5.87, 1.46, 9.66], [-7.52, 4.37, 10.97], [-7.51, 1.46, 10.99], [-10.07, 2.92, 11.01], [-10.07, 5.82, 11.01], [-9.13, 1.46, 12.59], [-6.01, 4.37, 12.68], [-5.09, 2.89, 14.27], [-5.09, 0.03, 14.27], [-7.61, 4.37, 14.3], [-7.64, 1.46, 14.34], [-9.29, 4.37, 15.56], [-6.79, 0.0, 15.61], [-6.79, 2.92, 15.61], [-9.29, 1.46, 15.65], [-7.64, 4.37, 16.87], [-7.61, 1.46, 16.92], [-5.09, 2.94, 16.94], [-5.09, 5.8, 16.94], [-6.01, 1.46, 18.53], [-9.13, 4.37, 18.62], [-10.06, 2.89, 20.21], [-10.06, 0.03, 20.21], [-7.54, 4.37, 20.24], [-7.51, 1.46, 20.28], [-5.85, 4.37, 21.5], [-8.36, 0.0, 21.55], [-8.36, 2.92, 21.55], [-5.85, 1.46, 21.59], [-7.51, 4.37, 22.81], [-7.54, 1.46, 22.86], [-10.06, 2.94, 22.88], [-10.06, 5.8, 22.88], [-9.13, 1.46, 24.47], [-6.01, 4.37, 24.56], [-5.08, 2.92, 26.14], [-5.09, 0.03, 26.12], [-7.62, 4.39, 26.19], [-7.62, 1.48, 26.2], [-9.29, 4.39, 27.46], [-6.79, 0.02, 27.47], [-6.78, 2.93, 27.48], [-9.28, 1.48, 27.51], [-7.65, 4.38, 28.79], [-7.6, 1.49, 28.8], [-5.07, 2.93, 28.75], [-5.11, 0.03, 28.68], [-5.83, 1.46, 30.27], [-3.97, 0.33, 48.98], [-6.24, 2.12, 48.4], [-8.8, 0.61, 48.52], [-1.29, 2.02, 48.49], [-4.47, 2.25, 48.67], [-6.99, 0.47, 48.62], [-9.64, 2.16, 48.89], [-2.03, 0.39, 48.62], [-9.02, 3.32, 47.35], [-1.35, 5.24, 47.21], [-3.85, 3.28, 47.24], [-6.39, 5.18, 47.21], [-9.52, 5.36, 47.21], [-1.87, 3.3, 47.2], [-4.52, 5.05, 47.33], [-6.92, 3.31, 47.16], [-3.93, 0.38, 45.7], [-6.33, 2.35, 45.57], [-8.9, 0.43, 45.61], [-1.35, 2.28, 45.59], [-4.41, 2.43, 45.61], [-6.91, 0.41, 45.62], [-9.55, 2.2, 45.68], [-1.84, 0.38, 45.6], [-8.96, 3.31, 44.05], [-1.27, 5.28, 44.05], [-3.84, 3.35, 44.05], [-6.4, 5.22, 44.05], [-9.45, 5.36, 44.05], [-1.86, 3.35, 44.05], [-4.52, 5.1, 44.05], [-6.87, 3.31, 44.05], [-3.91, 0.4, 42.47], [-6.32, 2.37, 42.47], [-8.89, 0.44, 42.47], [-1.35, 2.3, 42.47], [-4.4, 2.44, 42.47], [-6.9, 0.43, 42.47], [-9.57, 2.19, 42.47], [-1.82, 0.4, 42.47], [-8.96, 3.31, 40.89], [-1.27, 5.28, 40.89], [-3.84, 3.35, 40.89], [-6.4, 5.22, 40.89], [-9.45, 5.36, 40.89], [-1.86, 3.35, 40.89], [-4.52, 5.1, 40.89], [-6.87, 3.31, 40.89], [-3.91, 0.4, 39.31], [-6.32, 2.37, 39.31], [-8.89, 0.44, 39.31], [-1.35, 2.3, 39.31], [-4.4, 2.44, 39.31], [-6.9, 0.43, 39.31], [-9.57, 2.19, 39.31], [-1.82, 0.4, 39.31], [-8.96, 3.31, 37.73], [-1.27, 5.28, 37.73], [-3.84, 3.35, 37.73], [-6.4, 5.22, 37.73], [-9.45, 5.36, 37.73], [-1.86, 3.35, 37.73], [-4.52, 5.1, 37.73], [-6.87, 3.31, 37.73], [-3.92, 0.4, 36.16], [-6.34, 2.36, 36.19], [-8.89, 0.44, 36.15], [-1.31, 2.3, 36.19], [-4.42, 2.43, 36.14], [-6.91, 0.43, 36.15], [-9.53, 2.21, 36.05], [-1.83, 0.41, 36.16], [-8.99, 3.29, 34.38], [-1.25, 5.26, 34.69], [-3.85, 3.33, 34.61], [-6.41, 5.19, 34.67], [-9.45, 5.36, 34.55], [-1.85, 3.32, 34.6], [-4.52, 5.09, 34.53], [-6.9, 3.3, 34.61], [-3.89, 0.42, 32.96], [-6.4, 2.29, 33.11], [-8.9, 0.41, 32.91], [-1.3, 2.2, 33.1], [-4.48, 2.44, 32.97], [-6.92, 0.37, 33.0], [-9.57, 2.17, 32.65], [-1.8, 0.3, 33.01], [-8.7, 3.56, 30.65], [-1.07, 4.74, 31.99], [-3.72, 3.59, 31.7], [-6.24, 4.81, 31.93], [-9.52, 5.2, 31.48], [-1.96, 3.21, 31.63], [-4.56, 5.16, 31.41], [-6.92, 3.2, 31.58]], "relaxed_positions_A": [[-4.16, 4.37, 7.02], [-5.0, 2.9, 8.38], [-5.0, 0.01, 8.38], [-2.47, 4.37, 8.36], [-2.5, 1.45, 8.45], [-0.81, 4.37, 9.66], [-3.31, 0.01, 9.7], [-3.31, 2.9, 9.69], [-0.82, 1.46, 9.66], [-2.48, 4.37, 10.97], [-2.46, 1.46, 10.99], [-5.02, 2.92, 11.01], [-5.03, 5.82, 11.01], [-4.08, 1.46, 12.59], [-0.97, 4.37, 12.68], [-0.04, 2.89, 14.27], [-0.04, 0.03, 14.27], [-2.56, 4.37, 14.3], [-2.59, 1.46, 14.34], [-4.24, 4.37, 15.56], [-1.74, 0.0, 15.61], [-1.74, 2.92, 15.61], [-4.24, 1.46, 15.65], [-2.59, 4.37, 16.87], [-2.56, 1.46, 16.92], [-0.04, 2.94, 16.94], [-0.04, 5.8, 16.94], [-0.97, 1.46, 18.53], [-4.08, 4.37, 18.62], [-5.01, 2.89, 20.21], [-5.01, 0.03, 20.21], [-2.49, 4.37, 20.24], [-2.46, 1.46, 20.28], [-0.8, 4.37, 21.5], [-3.31, 0.0, 21.55], [-3.31, 2.92, 21.55], [-0.8, 1.46, 21.59], [-2.46, 4.37, 22.81], [-2.49, 1.46, 22.86], [-5.01, 2.94, 22.88], [-5.01, 5.8, 22.88], [-4.08, 1.46, 24.47], [-0.97, 4.37, 24.56], [-0.01, 2.93, 26.16], [-0.02, 0.04, 26.13], [-2.55, 4.39, 26.18], [-2.57, 1.5, 26.2], [-4.22, 4.4, 27.49], [-1.73, 0.02, 27.45], [-1.72, 2.95, 27.5], [-4.22, 1.48, 27.5], [-2.54, 4.42, 28.73], [-2.54, 1.47, 28.78], [-10.07, 2.94, 28.91], [-0.05, 0.02, 28.71], [-0.9, 1.36, 30.31], [-9.21, 4.37, 7.02], [-10.05, 2.9, 8.38], [-10.05, 0.01, 8.38], [-7.52, 4.37, 8.36], [-7.55, 1.45, 8.45], [-5.86, 4.37, 9.66], [-8.36, 0.01, 9.7], [-8.36, 2.9, 9.69], [-5.87, 1.46, 9.66], [-7.52, 4.37, 10.97], [-7.51, 1.46, 10.99], [-10.07, 2.92, 11.01], [-10.07, 5.82, 11.01], [-9.13, 1.46, 12.59], [-6.01, 4.37, 12.68], [-5.09, 2.89, 14.27], [-5.09, 0.03, 14.27], [-7.61, 4.37, 14.3], [-7.64, 1.46, 14.34], [-9.29, 4.37, 15.56], [-6.79, 0.0, 15.61], [-6.79, 2.92, 15.61], [-9.29, 1.46, 15.65], [-7.64, 4.37, 16.87], [-7.61, 1.46, 16.92], [-5.09, 2.94, 16.94], [-5.09, 5.8, 16.94], [-6.01, 1.46, 18.53], [-9.13, 4.37, 18.62], [-10.06, 2.89, 20.21], [-10.06, 0.03, 20.21], [-7.54, 4.37, 20.24], [-7.51, 1.46, 20.28], [-5.85, 4.37, 21.5], [-8.36, 0.0, 21.55], [-8.36, 2.92, 21.55], [-5.85, 1.46, 21.59], [-7.51, 4.37, 22.81], [-7.54, 1.46, 22.86], [-10.06, 2.94, 22.88], [-10.06, 5.8, 22.88], [-9.13, 1.46, 24.47], [-6.01, 4.37, 24.56], [-5.06, 2.93, 26.16], [-5.08, 0.04, 26.14], [-7.6, 4.4, 26.19], [-7.62, 1.5, 26.21], [-9.28, 4.41, 27.46], [-6.77, 0.04, 27.47], [-6.76, 2.95, 27.49], [-9.28, 1.48, 27.51], [-7.64, 4.42, 28.82], [-7.6, 1.51, 28.82], [-5.05, 2.93, 28.81], [-5.1, 0.03, 28.71], [-5.88, 1.43, 30.23], [-4.03, 0.24, 49.02], [-6.3, 2.02, 48.44], [-8.86, 0.52, 48.56], [-1.36, 1.93, 48.53], [-4.53, 2.16, 48.7], [-7.05, 0.37, 48.66], [-9.7, 2.06, 48.93], [-2.1, 0.3, 48.65], [-9.08, 3.23, 47.39], [-1.41, 5.15, 47.25], [-3.91, 3.19, 47.28], [-6.46, 5.09, 47.25], [-9.59, 5.26, 47.25], [-1.93, 3.21, 47.24], [-4.58, 4.96, 47.37], [-6.98, 3.22, 47.2], [-3.99, 0.28, 45.73], [-6.39, 2.26, 45.61], [-8.96, 0.33, 45.65], [-1.41, 2.19, 45.63], [-4.48, 2.34, 45.65], [-6.97, 0.32, 45.65], [-9.62, 2.1, 45.72], [-1.9, 0.29, 45.63], [-9.03, 3.22, 44.09], [-1.33, 5.19, 44.09], [-3.9, 3.26, 44.09], [-6.46, 5.12, 44.09], [-9.51, 5.26, 44.09], [-1.92, 3.25, 44.09], [-4.58, 5.01, 44.09], [-6.93, 3.22, 44.09], [-3.98, 0.31, 42.51], [-6.38, 2.27, 42.51], [-8.95, 0.34, 42.51], [-1.41, 2.21, 42.51], [-4.46, 2.35, 42.51], [-6.97, 0.34, 42.51], [-9.63, 2.1, 42.51], [-1.88, 0.3, 42.51], [-9.03, 3.22, 40.93], [-1.33, 5.19, 40.93], [-3.9, 3.26, 40.93], [-6.46, 5.12, 40.93], [-9.51, 5.26, 40.93], [-1.92, 3.25, 40.93], [-4.58, 5.01, 40.93], [-6.93, 3.22, 40.93], [-3.98, 0.31, 39.35], [-6.38, 2.27, 39.35], [-8.95, 0.34, 39.35], [-1.41, 2.21, 39.35], [-4.46, 2.35, 39.35], [-6.97, 0.34, 39.35], [-9.63, 2.1, 39.35], [-1.88, 0.3, 39.35], [-9.03, 3.22, 37.77], [-1.33, 5.19, 37.76], [-3.9, 3.26, 37.77], [-6.46, 5.12, 37.76], [-9.51, 5.26, 37.77], [-1.92, 3.25, 37.76], [-4.58, 5.01, 37.77], [-6.93, 3.22, 37.76], [-4.0, 0.3, 36.17], [-6.41, 2.27, 36.21], [-8.95, 0.34, 36.17], [-1.38, 2.21, 36.21], [-4.49, 2.34, 36.19], [-6.97, 0.34, 36.2], [-9.59, 2.11, 36.13], [-1.9, 0.31, 36.21], [-9.06, 3.19, 34.4], [-1.33, 5.15, 34.7], [-3.92, 3.24, 34.62], [-6.48, 5.1, 34.69], [-9.53, 5.25, 34.62], [-1.93, 3.21, 34.66], [-4.58, 5.0, 34.58], [-6.96, 3.21, 34.65], [-3.97, 0.33, 32.97], [-6.48, 2.21, 33.11], [-8.99, 0.3, 32.96], [-1.39, 2.09, 33.13], [-4.56, 2.36, 32.99], [-6.99, 0.28, 33.05], [-9.67, 2.02, 32.83], [-1.9, 0.18, 33.06], [-8.68, 3.63, 30.44], [-1.16, 4.67, 31.94], [-3.8, 3.47, 31.64], [-6.33, 4.74, 31.92], [-9.59, 5.12, 31.52], [-2.04, 3.11, 31.68], [-4.63, 5.07, 31.43], [-7.03, 3.14, 31.61]], "largest_force_eV_per_A": 0.054}, "notes_on_the_results": {"warnings": ["Alone, the slab of CaNb₂O₄ has states deep in its gap, as a face that isn't fully reconstructed does. Its bare levels, the dipole and the work may therefore be far from a real surface's, and so may the line-up where the crystals hardly bond."]}, "run_times": ["structure search with the learned potential PET-MAD and D3 (208 atoms): 522 s on 16 vCPUs (AMD EPYC).", "r²SCAN+rVV10 potentials and edges of a bulk crystal in our DFT code, 2 runs (8 to 28 atoms): 4 to 12 s each on 16 vCPUs (AMD EPYC, Intel Xeon).", "HSE06 band edges of a bulk crystal in our DFT code (28 atoms): 9 s on 60 vCPUs (AMD EPYC).", "HSE06 band edges of a bulk crystal in our DFT code (8 atoms): 8 s on 16 vCPUs (AMD EPYC).", "r²SCAN+rVV10 relaxation of a slab in our DFT code, 7 runs (112 to 208 atoms): 1,117 to 5,478 s each on 16 vCPUs (AMD EPYC, Intel Xeon).", "r²SCAN+rVV10 single point of a slab in our DFT code, 4 runs (112 to 208 atoms): 208 to 2,721 s each on 16 vCPUs (AMD EPYC, Intel Xeon).", "r²SCAN+rVV10 relaxation of a slab in our DFT code (96 atoms): 52 s on 16 vCPUs (AMD EPYC).", "r²SCAN+rVV10 single point of a slab in our DFT code (96 atoms): 48 s on 16 vCPUs (Intel Xeon)."]}